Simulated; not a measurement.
{"series": "Adsorption of ZnEt2 on monoclinic HfO₂(001)", "what_changes": "how the surface is ended", "about": "These values are gathered from the members' own records, and the series may have further members that aren't given here. A pair of members is compared in the methods that have both. The methods disagree on it if two put it in opposite orders, each by more than any stated margin, and it's otherwise too close to tell if one is within that margin. Signs are counted likewise. A percentage is null where the mean size is within the margin. Agreement between methods doesn't show that they're right.", "quantities": [{"quantity": "adsorption energy, in eV", "methods_and_checks": ["Plane-wave PAW DFT, with one adsorbate in a periodic slab's cell. A learned potential proposed the poses, r²SCAN+rVV10 relaxed the best, and the other functionals took its lowest structure, which they relaxed again on metals and left as it was elsewhere, so another form may be lower in them. Each value is for the lowest structure found in which the adsorbate stays whole, counted from the clean slab and the free adsorbate, and is negative for binding. A member that reacted in every start, or in effect in its lowest structure, is missing. Reactions weren't searched for and no barrier was calculated, so a member with no remark on a lower product may be only metastable too. Members can also differ in their cell, as each one's coverage shows, and unlike surfaces in their slab's thickness and in how fully they're ended."], "members": [{"member": "bare monoclinic HfO₂(001)", "note": "0.9 per nm²; C bonded to the surface's Hf at 2.45 Å; counted from a metastable form of the clean slab; its class is unchecked against measurements", "r²SCAN+rVV10": -1.99, "rev-vdW-DF2": -1.3, "RPBE-D3": -0.93, "HSE06-D3": -1.97, "ωB97M-V": -1.97}, {"member": "fluorinated monoclinic HfO₂(001), with 7.6 bridging F per nm²", "note": "0.9 per nm²; C bonded to the surface's Hf at 2.64 Å; counted from a metastable form of the clean slab; its class is unchecked against measurements", "r²SCAN+rVV10": -1.29, "rev-vdW-DF2": -0.87, "RPBE-D3": -0.74, "HSE06-D3": -1.29, "ωB97M-V": -1.31}, {"member": "aminated monoclinic HfO₂(001), with 3.8 bridging NH₂ and 3.8 bridging OH per nm²", "note": "0.9 per nm²; Zn bonded to the surface's O at 2.18 Å; counted from a metastable form of the clean slab; its class is unchecked against measurements", "r²SCAN+rVV10": -1.14, "rev-vdW-DF2": -0.77, "RPBE-D3": -0.96, "HSE06-D3": -1.18, "ωB97M-V": -1.17}, {"member": "hydroxylated monoclinic HfO₂(001), with 7.6 bridging OH per nm²", "note": "0.9 per nm²; Zn bonded to the surface's O at 2.18 Å; its class is unchecked against measurements", "r²SCAN+rVV10": -1.18, "rev-vdW-DF2": -0.8, "RPBE-D3": -0.91, "HSE06-D3": -1.2, "ωB97M-V": -1.22}], "agreement": {"margin": 0.05, "all methods": {"on_each_member's_sign": {"agree": 4, "disagree": 0}, "on_each_pair's_order": {"agree": 1, "disagree": 2, "too_close_to_tell": 3}}, "rev-vdW-DF2 against r²SCAN+rVV10": {"on_each_member's_sign": {"agree": 4, "disagree": 0}, "on_each_pair's_order": {"agree": 5, "disagree": 0, "too_close_to_tell": 1}, "mean_difference": 0.465, "mean_absolute_difference_as_percent_of_the_mean_size": 33.2, "mean_absolute_difference_in_changes_between_members_as_percent_of_their_mean_size": 37.6}, "RPBE-D3 against r²SCAN+rVV10": {"on_each_member's_sign": {"agree": 4, "disagree": 0}, "on_each_pair's_order": {"agree": 1, "disagree": 2, "too_close_to_tell": 3}, "mean_difference": 0.515, "mean_absolute_difference_as_percent_of_the_mean_size": 36.8, "mean_absolute_difference_in_changes_between_members_as_percent_of_their_mean_size": 109.8}, "HSE06-D3 against r²SCAN+rVV10": {"on_each_member's_sign": {"agree": 4, "disagree": 0}, "on_each_pair's_order": {"agree": 5, "disagree": 0, "too_close_to_tell": 1}, "mean_difference": -0.01, "mean_absolute_difference_as_percent_of_the_mean_size": 1.4, "mean_absolute_difference_in_changes_between_members_as_percent_of_their_mean_size": 7.5}, "ωB97M-V against r²SCAN+rVV10": {"on_each_member's_sign": {"agree": 4, "disagree": 0}, "on_each_pair's_order": {"agree": 5, "disagree": 0, "too_close_to_tell": 1}, "mean_difference": -0.0175, "mean_absolute_difference_as_percent_of_the_mean_size": 2.0, "mean_absolute_difference_in_changes_between_members_as_percent_of_their_mean_size": 7.1}}}]}